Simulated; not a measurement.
{"series": "Cr in place of Al at the dislocations of Al", "what_changes": "the dislocation", "about": "These values are gathered from the members' own records, and the series may have further members that aren't given here. A pair of members is compared in the methods that have both. The methods disagree on it if two put it in opposite orders, each by more than any stated margin, and it's otherwise too close to tell if one is within that margin. Signs are counted likewise. A percentage is null where the mean size is within the margin. Agreement between methods doesn't show that they're right.", "quantities": [{"quantity": "the binding energy at the best place found, in eV (positive for attraction)", "methods_and_checks": ["Plane-wave PAW DFT, on periodic arrays of dislocations 1 to 4 nm apart. PBEsol relaxed the structures, or RPBE those of Fe, Co and Ni, and the other methods are single points. This kind of calculation narrowly missed its check against measurements. r²SCAN gave 9 of 13 bindings within a factor of 1.5 (median error 18%), while H in Al, N in Fe, O in Ta and Ag in Al were 36 to 70% too weak. Differences between like cases had 13 of 16 signs right, but a median error of 53%, where 50% was allowed. That covers only the hosts Al, Fe, Ni, Cu, Ag, Ta and W."], "members": [{"member": "1/2⟨110⟩ 60° dislocation", "note": "Its record lists doubts.", "PBEsol": 0.15, "r²SCAN": 0.04, "RPBE": 0.1}, {"member": "1/2⟨110⟩ edge dislocation", "note": "Its record lists doubts.", "PBEsol": 0.09, "r²SCAN": -0.01, "RPBE": 0.03}], "agreement": {"margin": 0.03, "all methods": {"on_each_member's_sign": {"agree": 1, "disagree": 0, "too_close_to_tell": 1}, "on_each_pair's_order": {"agree": 1, "disagree": 0}}, "r²SCAN against PBEsol": {"on_each_member's_sign": {"agree": 1, "disagree": 0, "too_close_to_tell": 1}, "on_each_pair's_order": {"agree": 1, "disagree": 0}, "mean_difference": -0.105, "mean_absolute_difference_as_percent_of_the_mean_size": 87.5, "mean_absolute_difference_in_changes_between_members_as_percent_of_their_mean_size": 16.7}, "RPBE against PBEsol": {"on_each_member's_sign": {"agree": 1, "disagree": 0, "too_close_to_tell": 1}, "on_each_pair's_order": {"agree": 1, "disagree": 0}, "mean_difference": -0.055, "mean_absolute_difference_as_percent_of_the_mean_size": 45.8, "mean_absolute_difference_in_changes_between_members_as_percent_of_their_mean_size": 16.7}}}]}